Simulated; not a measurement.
{"film": "amorphous In–Ga–Zn oxide (In:Ga:Zn = 5:1:6)", "defect": "one Cl in place of an O", "method": "Plane-wave PAW DFT in our DFT code, at the one k-point (¼, ¼, ¼) and at the film's own fixed lattice. r²SCAN found the structures, with the middle of a smooth cutoff at 330 eV in the searches and then at 540 eV. HSE06, DD-PBE0 and HISS are single points at those structures, at 510 eV. DD-PBE0 has 1/ε∞ = 0.256 of exact exchange, by the film's calculated ε∞, and HISS is a double range-separated hybrid. An even number of electrons was relaxed without spin, and then tested for a lower magnetic state in r²SCAN, but not in the hybrids. \"HSE06, relaxed\" is no single point, but has each structure converged again in HSE06. At each charge DFT relaxed starting structures about the site. Where a first round of those gave a form of the wanted sort, with an even number of electrons, a learned potential proposed more. The lowest form of that sort was taken, which needn't be the lowest in the cell. Where hops were searched, it then settled, step by step, into any lower minimum that it reaches with its charge kept, either over less than 0.2 eV or, if that minimum is no hop away, by a way no higher than its lowest hop. The film wasn't annealed about it. At +1 it's the ion Cl⁻ at the chosen O's site, or within 2.5 Å of it. At −1, r²SCAN searched for a form that traps two further electrons on metals, of which one lies within 4.2 Å of that site or of the ion. Where there is none, or the level (+1/−1) lies over the conduction edge, it's a shallow donor as far as this search shows, and any such trap is at most metastable. Its starts had the ion at or beside its site, so that form and level are for an ion that has had no time to diffuse away. Parting into a neutral vacancy and a distant ion is often lower, and is estimated apart, where both were calculated. That adds the vacancy's formation energy to that of the added ion that is its cell's lowest in r²SCAN, with no interaction or barrier. Charge 0 wasn't searched, since all three traps of one electron that we tested gave it to the band in a larger cell. A hop moves the defect by over 1.5 Å, or changes which anions are bonded to each other. It keeps its charge all the way, and in r²SCAN has a barrier back of at least 0.15 eV. Ways on which the charge leaves for a band weren't aimed at, and don't count. A move of under 2.5 Å counts only if the ion both loses a metal and gains one. Changing places with an O was hardly searched. A hop may only cross the void that it's in, and leaving that can take several times as much, so the lowest doesn't show how mobile it is. Its hops were aimed at places between the film's atoms. Most leave its own site vacant, though an O may move in. Those by way of a second vacancy, which may be far lower, weren't searched. A hop's barrier is r²SCAN's highest saddle over the start, with no zero-point energy or correction for images. Where it has several, those within 0.1 eV of that one were tested too, and some lower ones, as where its prefactor is large. Its rate adds the waiting time over any of them that lengthens the wait by a quarter or more in some method. An untested one may still be the slowest. A rate is along that one way, and counts no time in any minimum but the start. A hop's end may fall further. A single hop may be undone, so these aren't the activation energies of diffusion. Rates are from harmonic transition-state theory with quantum modes and no thermal expansion, times Skodje and Truhlar's tunnelling factor for a parabolic barrier. A prefactor is one saddle's rate divided by exp(−barrier/kT), so it includes the zero-point energy, which the barrier leaves out. Every method's rate has r²SCAN's prefactor, in which any other mode within 15 cm⁻¹ of zero counts as 15. A hop is a site's lowest of its sort in r²SCAN, even where the defect would sooner ionise. A site has no value where none of that sort was converged, and may have none where its search suggests a lower one, so those that have one needn't be typical. Nor has it one in a method in which the hop is shallow, with a filled level at its start or a counted saddle over the conduction edge or within 0.3 eV of it. Of a site's hops that end with the same sort of bonds among anions, only the lowest counts, and none does where a lower way was left unjoined. Two sites that lead to one form and hop count once. Each quantity is over the sites that have it in all the methods shown, if there are at least four, and a method that lacks over a fifth of its sites isn't shown. Any groups are by the metals about the defect's anion at the start.", "film's_making": "The film is modelled by 7 cubic, periodic and stoichiometric cells of 162 atoms, with no surface and no hydrogen of their own. A learned potential cooled each from a melt, at 10 K/ps from 1,900 to 700 K, at no pressure. 1 more of this film's cells was dropped for beginning to crystallise. r²SCAN relaxed the cells to zero pressure, though a cube keeps a shear stress of about 1 GPa, and aged them: it put a vacancy (neutral, and +2) or a proton at each O, or a hydride beside each metal atom, relaxed, undid that and relaxed again, and kept any form that was over 0.04 eV lower with no O–O or metal–metal bond. A wider search can still find lower ones. A sputtered or ALD film isn't made so, and its structure may differ.", "known_errors": {"hops": "At 14 sites of seven such defects in two compositions, r²SCAN's search was repeated with about twice the starts and paths. Two, of F and Cl in an O's place, found lower starts and hadn't ended. Of the others' 14 lowest barriers, eight stayed within 0.05 eV, and six fell, by 3 to 23%, so a lower hop is often missed. Converged again in cells four times as large, in r²SCAN at the lower cutoff, 13 barriers moved by 0.06 eV (root mean square; 4% of their mean), and one of them by about 20%. Another, which moves 26 atoms, didn't converge there. At the same structures, 94 r²SCAN barriers, none of them O₂'s, differed in VASP by 0.05 eV (root mean square; 4% of their mean), and the oxide ion's by 9%. Against the RPA at the same structures, 131 barriers of F, Cl, N₂ and the oxide ion differed by 8% in r²SCAN, 4% in HSE06, 5% in DD-PBE0 and 14% in HISS (root mean squares, over their mean of 1.3 eV). These defects' prefactors weren't tested, and nor was the harmonic approximation."}, "lab_check": {"hops": "We know of no measured barrier or rate that is surely this defect's, so these values are unchecked."}, "density_g/cm³": 6.14, "sites": "7 in 7 cells, each an O that was chosen at random, apart from its cell's others", "of_which_are_in_a_lower_form_of_their_cell,_to_which_the_defect_led,_and_needn't_be_typical": 1, "sites_at_which_a_hop_was_found,_by_charge": {"+1": 7}, "the barrier of the lowest hop found at charge +1 (Cl moves to another place), in eV": {"sites": 4, "mean": {"r²SCAN": 1.31, "HSE06": 1.32, "DD-PBE0": 1.32, "HISS": 1.37, "HSE06, relaxed": 1.31}, "standard_deviation": {"r²SCAN": 0.55, "HSE06": 0.53, "DD-PBE0": 0.53, "HISS": 0.5, "HSE06, relaxed": 0.53}, "least": {"r²SCAN": 0.65, "HSE06": 0.72, "DD-PBE0": 0.74, "HISS": 0.93, "HSE06, relaxed": 0.72}, "most": {"r²SCAN": 1.79, "HSE06": 1.8, "DD-PBE0": 1.8, "HISS": 1.84, "HSE06, relaxed": 1.8}, "note": "Those that have it needn't be typical."}}